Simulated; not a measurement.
{"material": "amorphous Si₅₂Y₂₅Sr₂₃ oxynitride with 5% N", "family": "silicate, aluminate and oxynitride glasses", "design": {"Al": 0, "Mg": 0, "Sr": 23, "La": 0, "Y": 25, "Sc": 0, "Ta": 0, "Ti": 0, "nitrogen": 5}, "nominal_atomic_percent": {"Si": 19.96, "Y": 9.6, "Sr": 8.83, "O": 58.53, "N": 3.08}, "method": "One small cell of this glass, which a learned potential quenched from the melt. r²SCAN in the DFT code relaxed the atoms without spin, in a cell whose volume the potential had set, and HSE06 was run on the result. A gap lies between a cell's highest filled and lowest empty levels at Γ, so tail and defect states count. The formation energy is from the elements' crystals and O₂ and N₂ molecules, with no correction. The quench is many orders of magnitude faster than any real melt's, and the glass has no hydrogen or pores, so a deposited film may be denser or lighter. This composition may crystallise, unmix or lose nitrogen when it is really melted.", "check_against_measurements": "None of these values has been checked against measurements.", "atoms_in_the_cell": {"N": 2, "O": 48, "Si": 16, "Sr": 7, "Y": 8}, "shows_crystalline_order": false, "formation_energy_ev_per_atom": -3.192, "r2scan_gap_ev": 3.761, "hse06_gap_ev": 4.668, "relaxation": {"converged": true, "steps": 7, "energy_change_ev": -0.117, "largest_force_left_ev_per_angstrom": 0.06}, "structure_from_the_learned_potential": {"cubic_cell_side_angstrom": 10.508, "positions_angstrom": {"N": [[7.302, 6.589, 0.262], [1.254, 6.24, 2.933]], "O": [[2.921, 2.178, 8.926], [7.37, 1.329, 3.94], [7.313, 4.055, 8.574], [2.694, 0.043, 10.328], [8.221, 9.493, 1.64], [1.334, 0.354, 5.207], [0.105, 10.117, 7.5], [9.213, 0.886, 5.617], [9.682, 0.186, 10.415], [5.063, 0.35, 9.067], [4.6, 2.078, 0.434], [9.084, 3.433, 4.764], [5.239, 8.864, 7.441], [5.39, 4.567, 6.823], [2.432, 6.946, 9.371], [0.92, 2.818, 0.751], [0.562, 8.165, 1.134], [7.73, 1.538, 1.155], [0.714, 5.049, 9.946], [1.712, 8.304, 5.92], [1.328, 4.018, 4.362], [6.419, 4.206, 1.39], [1.588, 9.063, 3.324], [5.837, 3.733, 4.221], [7.094, 6.5, 7.485], [7.307, 9.525, 9.149], [6.098, 9.511, 3.876], [8.927, 6.146, 5.749], [3.257, 4.227, 2.546], [0.564, 2.128, 7.093], [9.706, 2.909, 9.403], [5.105, 8.265, 9.996], [9.807, 7.864, 3.652], [1.072, 5.708, 7.391], [9.878, 0.667, 2.664], [3.473, 5.726, 4.611], [9.192, 4.535, 1.054], [10.262, 7.357, 8.844], [3.693, 9.549, 4.776], [5.216, 5.747, 9.136], [4.569, 6.364, 1.087], [4.322, 0.842, 3.017], [7.796, 5.751, 2.837], [4.137, 8.763, 2.212], [7.12, 2.493, 6.22], [6.228, 6.745, 5.017], [4.488, 2.27, 6.003], [8.122, 8.526, 5.925]], "Si": [[3.828, 1.162, 9.853], [7.498, 6.999, 5.946], [7.673, 5.258, 1.278], [2.067, 9.411, 4.828], [1.024, 6.301, 8.916], [4.611, 9.778, 3.329], [5.648, 6.734, 10.45], [2.328, 5.101, 3.59], [5.735, 9.322, 8.884], [10.328, 3.814, 0.091], [0.182, 0.749, 6.358], [8.247, 2.113, 5.01], [8.944, 0.464, 1.361], [0.656, 7.797, 2.728], [5.682, 3.3, 5.765], [6.329, 5.177, 8.067]], "Sr": [[1.693, 1.84, 2.858], [9.429, 4.168, 7.265], [7.4, 1.756, 9.356], [3.85, 7.097, 6.61], [5.638, 0.153, 5.989], [3.332, 4.316, 0.173], [2.506, 3.54, 6.564]], "Y": [[5.37, 5.69, 3.241], [5.948, 2.227, 2.325], [8.299, 9.604, 3.826], [9.736, 5.343, 3.788], [10.236, 7.926, 6.697], [8.874, 8.393, 10.361], [0.807, 1.214, 9.318], [2.858, 8.364, 0.569]]}}, "structure_relaxed_by_dft": {"cubic_cell_side_angstrom": 10.508, "positions_angstrom": {"N": [[7.315, 6.61, 0.25], [1.254, 6.222, 2.954]], "O": [[2.912, 2.188, 8.941], [7.324, 1.273, 3.973], [7.348, 4.095, 8.608], [2.708, 0.042, 10.323], [8.199, 9.529, 1.632], [1.325, 0.321, 5.219], [0.084, 10.081, 7.491], [9.217, 0.861, 5.613], [9.703, 0.229, 10.463], [5.073, 0.369, 9.069], [4.601, 2.081, 0.442], [9.11, 3.384, 4.708], [5.285, 8.891, 7.43], [5.441, 4.574, 6.834], [2.411, 6.917, 9.359], [0.895, 2.841, 0.783], [0.565, 8.144, 1.117], [7.739, 1.581, 1.183], [0.696, 5.051, 9.966], [1.693, 8.256, 5.899], [1.377, 3.966, 4.333], [6.376, 4.248, 1.398], [1.547, 9.057, 3.32], [5.883, 3.736, 4.242], [7.118, 6.515, 7.477], [7.34, 9.564, 9.132], [6.075, 9.447, 3.845], [8.927, 6.12, 5.731], [3.338, 4.277, 2.554], [0.576, 2.099, 7.094], [9.735, 2.921, 9.382], [5.145, 8.297, 9.989], [9.768, 7.831, 3.58], [1.013, 5.676, 7.403], [9.84, 0.69, 2.708], [3.462, 5.706, 4.644], [9.155, 4.519, 1.043], [10.248, 7.355, 8.863], [3.674, 9.515, 4.768], [5.231, 5.765, 9.135], [4.558, 6.402, 1.067], [4.343, 0.854, 3.071], [7.788, 5.777, 2.82], [4.059, 8.808, 2.193], [7.163, 2.507, 6.232], [6.214, 6.742, 5.024], [4.515, 2.293, 6.04], [8.138, 8.502, 5.915]], "Si": [[3.83, 1.173, 9.857], [7.501, 6.987, 5.931], [7.65, 5.27, 1.276], [2.049, 9.376, 4.818], [0.999, 6.285, 8.924], [4.59, 9.78, 3.313], [5.657, 6.765, 10.448], [2.347, 5.089, 3.594], [5.766, 9.351, 8.877], [10.31, 3.822, 0.097], [0.178, 0.718, 6.365], [8.252, 2.085, 4.988], [8.937, 0.493, 1.392], [0.647, 7.777, 2.713], [5.717, 3.306, 5.788], [6.359, 5.199, 8.081]], "Sr": [[1.613, 1.823, 2.899], [9.412, 4.133, 7.228], [7.383, 1.783, 9.391], [3.947, 7.138, 6.522], [5.647, 0.168, 5.943], [3.355, 4.348, 0.195], [2.521, 3.532, 6.558]], "Y": [[5.35, 5.66, 3.246], [5.939, 2.242, 2.344], [8.282, 9.561, 3.809], [9.713, 5.333, 3.755], [10.236, 7.879, 6.713], [8.867, 8.41, 10.387], [0.81, 1.243, 9.342], [2.849, 8.365, 0.535]]}}, "run_times": ["a learned potential's quench at 7 K/ps in LAMMPS, 4 melts to a run, 4 runs (399 to 401 atoms): 2,918 to 4,531 s each on 4 vCPUs (AMD EPYC, Intel Xeon).", "a learned potential's quench of 6 small cells in LAMMPS (81 atoms): 223 s on 4 vCPUs (Intel Xeon).", "r²SCAN relaxation, 6 runs (78 to 81 atoms): 24 to 45 s each on 16 vCPUs (AMD EPYC, Intel Xeon).", "r²SCAN single point, 6 runs (78 to 81 atoms): 6 to 19 s each on 16 vCPUs (AMD EPYC, Intel Xeon).", "HSE06 single point, 6 runs (78 to 81 atoms): 13 to 42 s each on 16 vCPUs (AMD EPYC, Intel Xeon)."]}